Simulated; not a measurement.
{"property": "segregation of a dopant, solute or vacancy to a planar fault", "host": "InN", "host_structure": "wurtzite", "fault": "I1 stacking fault on (0 0 0 1)", "guest": "interstitial H, at a charge of +1", "series": ["Interstitials at the I1 stacking fault on (0 0 0 1) in wurtzite InN"], "definition": "A segregation energy is that of the cell with the guest at a site, less that with it at the reference, 11.1 Å from the fault's middle. A negative one means that the fault binds the guest. The cell has a uniform background of opposite charge, and no free carriers. The record is for this charge alone, which needn't be the stable one. The fault is polar: in r²SCAN an electron's potential energy steps by −0.099 eV across it, as the height rises towards the cation face. So a positive guest lies 0.099 eV higher anywhere above the fault, until free carriers screen the step. Its energies are shifted to count from the crystal on the other side, with the repeated cell's own field taken out. Every method takes r²SCAN's step, so they agree more than they otherwise would.", "method": "r²SCAN, with plane waves and PAW, in a fixed periodic cell of 216 sites, in which the faults lie 26 Å apart and the guest 12.3 Å from its images. The learned potential PET-MAD, which knows no charge, relaxed 30 starts, in the empty spheres and bonds near the fault and far from it. r²SCAN relaxed every atom from 27 starts, among them the potential's lowest forms, shaken and without symmetry. The plane waves faded out smoothly about a cutoff of 510 eV, with Gaussian smearing of 0.01 eV, and energies are taken to zero width. The k-mesh was 2×2×1, shifted off Γ. The DFT code's search for lower electronic states ran on each final structure, and included magnetic ones. HSE06 and PBEsol repeated the main sites as single points on r²SCAN's structures, at 480 and 480 eV. The structures were scaled by 0.998 for PBEsol, which brings the pure host to that functional's own volume. There is no spin–orbit coupling, and no vibration or temperature. Neighbours are listed out to 2.64 Å, or to 1.22 times the nearest one's distance if that is more.", "known_errors": "No segregation energy has been checked against a measurement. Wider or longer cells moved ten guests' energies by 0.003 eV (3%) on average, and at most by 0.019. A search with about three times the starts, and harder shakes, changed one of 32 cases drawn at random by over 0.01 eV: an interstitial H, by 0.08. None of those guests had a lone pair.", "segregation_energy_on_the_lowest_site_found_in_the_fault's_own_layers_eV": {"r2SCAN": -0.019, "HSE06": -0.024, "PBEsol": -0.014}, "agreement": "The methods agree on the sign. They span 0.01, or 53% of their mean size.", "sites": [{"height_ang": 0.35, "segregation_energy_eV": {"r2SCAN": 0.014}, "r2SCAN": {"neighbours_ang": "1 N at 1.017, 1 In at 2.164, 3 In at 2.601", "bader_charge_e": 0.24, "gap_on_a_mesh_that_misses_the_band_edges_eV": 1.03}}, {"height_ang": -0.55, "segregation_energy_eV": {"r2SCAN": 0.003}, "r2SCAN": {"neighbours_ang": "1 N at 1.033, 3 In at 2.286, 3 N at 2.598", "bader_charge_e": 0.33, "gap_on_a_mesh_that_misses_the_band_edges_eV": 1.03}}, {"height_ang": 0.58, "segregation_energy_eV": {"r2SCAN": 0.113}, "r2SCAN": {"neighbours_ang": "1 N at 1.033, 1 In at 2.230, 2 In at 2.306, 1 N at 2.516", "bader_charge_e": 0.33, "gap_on_a_mesh_that_misses_the_band_edges_eV": 1.0}}, {"height_ang": 1.18, "segregation_energy_eV": {"r2SCAN": 0.21}, "r2SCAN": {"neighbours_ang": "1 N at 1.017, 1 In at 2.082, 1 In at 2.535, 1 In at 2.624, 1 In at 2.633", "bader_charge_e": 0.21, "gap_on_a_mesh_that_misses_the_band_edges_eV": 0.99}}, {"height_ang": -2.21, "segregation_energy_eV": {"r2SCAN": 0.089}, "r2SCAN": {"neighbours_ang": "1 N at 1.032, 2 In at 2.272, 1 In at 2.280, 2 N at 2.631", "bader_charge_e": 0.31, "gap_on_a_mesh_that_misses_the_band_edges_eV": 1.01}}, {"height_ang": 2.25, "segregation_energy_eV": {"r2SCAN": 0.225}, "r2SCAN": {"neighbours_ang": "1 N at 1.029, 3 In at 2.264, 1 In at 2.434", "bader_charge_e": 0.3, "gap_on_a_mesh_that_misses_the_band_edges_eV": 1.01}}, {"height_ang": -2.52, "segregation_energy_eV": {"r2SCAN": -0.019, "HSE06": -0.024, "PBEsol": -0.014}, "r2SCAN": {"neighbours_ang": "1 N at 1.017, 1 In at 2.155, 3 In at 2.599", "bader_charge_e": 0.23, "gap_on_a_mesh_that_misses_the_band_edges_eV": 1.06}}, {"height_ang": 3.26, "segregation_energy_eV": {"r2SCAN": 0.217}, "r2SCAN": {"neighbours_ang": "1 N at 1.016, 1 In at 2.071, 3 In at 2.589", "bader_charge_e": 0.21, "gap_on_a_mesh_that_misses_the_band_edges_eV": 1.0}}, {"height_ang": -3.49, "segregation_energy_eV": {"r2SCAN": 0.151}, "r2SCAN": {"neighbours_ang": "1 N at 1.028, 3 In at 2.265, 1 In at 2.436", "bader_charge_e": 0.3, "gap_on_a_mesh_that_misses_the_band_edges_eV": 1.05}}, {"height_ang": 3.55, "segregation_energy_eV": {"r2SCAN": 0.191}, "r2SCAN": {"neighbours_ang": "1 N at 1.032, 2 In at 2.266, 1 In at 2.287, 2 N at 2.622", "bader_charge_e": 0.32, "gap_on_a_mesh_that_misses_the_band_edges_eV": 0.99}}, {"height_ang": 4.06, "segregation_energy_eV": {"r2SCAN": 0.27}, "r2SCAN": {"neighbours_ang": "1 N at 1.015, 1 In at 2.076, 1 In at 2.529, 2 In at 2.628", "bader_charge_e": 0.21, "gap_on_a_mesh_that_misses_the_band_edges_eV": 0.98}}, {"height_ang": -4.57, "segregation_energy_eV": {"r2SCAN": 0.166}, "r2SCAN": {"neighbours_ang": "1 N at 1.016, 1 In at 2.077, 1 In at 2.517, 2 In at 2.635", "bader_charge_e": 0.21, "gap_on_a_mesh_that_misses_the_band_edges_eV": 1.02}}, {"height_ang": -5.06, "segregation_energy_eV": {"r2SCAN": 0.085}, "r2SCAN": {"neighbours_ang": "1 N at 1.032, 2 In at 2.269, 1 In at 2.285, 2 N at 2.627", "bader_charge_e": 0.32, "gap_on_a_mesh_that_misses_the_band_edges_eV": 1.04}}, {"height_ang": -10.29, "segregation_energy_eV": {"r2SCAN": 0.167}, "r2SCAN": {"neighbours_ang": "1 N at 1.016, 1 In at 2.076, 1 In at 2.521, 2 In at 2.634", "bader_charge_e": 0.21, "gap_on_a_mesh_that_misses_the_band_edges_eV": 1.05}}, {"height_ang": -10.79, "segregation_energy_eV": {"r2SCAN": 0.086}, "r2SCAN": {"neighbours_ang": "1 N at 1.032, 2 In at 2.270, 1 In at 2.284, 2 N at 2.628", "bader_charge_e": 0.32, "gap_on_a_mesh_that_misses_the_band_edges_eV": 1.05}}, {"height_ang": 10.83, "segregation_energy_eV": {"r2SCAN": 0.249}, "r2SCAN": {"neighbours_ang": "1 N at 1.028, 3 In at 2.265, 1 In at 2.434", "bader_charge_e": 0.3, "gap_on_a_mesh_that_misses_the_band_edges_eV": 1.01}}, {"height_ang": -11.11, "role": "the reference", "stands_at_eV": 0.0, "r2SCAN": {"neighbours_ang": "1 N at 1.017, 1 In at 2.152, 3 In at 2.600", "bader_charge_e": 0.23, "gap_on_a_mesh_that_misses_the_band_edges_eV": 1.04}}, {"height_ang": 12.12, "segregation_energy_eV": {"r2SCAN": 0.185}, "r2SCAN": {"neighbours_ang": "1 N at 1.032, 2 In at 2.269, 1 In at 2.284, 2 N at 2.628", "bader_charge_e": 0.32, "gap_on_a_mesh_that_misses_the_band_edges_eV": 1.03}}], "clean_fault_r2SCAN": {"energy_mJ_per_m2": 40.8, "expansion_along_the_normal_ang": 0.02, "volume_for_each_site_ang3": 15.6}, "perfect_crystal_r2SCAN": {"space_group": "P6_3mc (186)", "unstrained_cell_to_which_the_indices_refer": {"a_ang": 3.548, "b_ang": 3.548, "c_ang": 5.722, "alpha": 90.0, "beta": 90.0, "gamma": 120.0}, "bulk_modulus_at_fixed_shape_and_sites_GPa": 140, "unstrained_gap_eV": 0.08}, "structures_r2SCAN": {"about": "The atoms are those nearest the guest, in Å from it, with z along the fault's normal.", "cell_ang": [[10.643, -6.145, 0.0], [0.0, 12.289, 0.0], [-1.774, 1.024, 25.769]], "at_a_height_of_-2.52_ang": ["H 0.000 0.000 0.000", "N -0.001 0.000 1.017", "In -0.002 0.000 -2.155", "In 1.840 1.063 1.496", "In -0.001 -2.126 1.496", "In -1.842 1.063 1.495", "N 1.819 1.051 -2.201", "N -0.002 -2.102 -2.201", "N -1.822 1.051 -2.201", "N 3.547 0.003 0.727", "N 1.771 -3.074 0.727", "N 1.775 3.072 0.727", "N -1.773 -3.074 0.727", "N -1.778 3.072 0.727", "N -3.550 0.003 0.727", "In 3.553 -0.005 -1.439", "In 1.771 3.081 -1.439", "In 1.780 -3.076 -1.439", "In -1.783 -3.076 -1.439", "In -1.775 3.081 -1.439", "In -3.556 -0.005 -1.439"], "at_the_reference": ["H 0.000 0.000 0.000", "N -0.001 0.001 1.017", "In -0.002 0.002 -2.152", "In 1.839 -1.061 1.498", "In -1.842 -1.061 1.497", "In -0.001 2.126 1.497", "N 1.820 -1.050 -2.194", "N -1.822 -1.050 -2.194", "N -0.001 2.104 -2.194", "N 1.774 -3.071 0.734", "N 3.547 0.000 0.734", "N -1.777 -3.071 0.734", "N 1.772 3.075 0.734", "N -3.550 0.000 0.733", "N -1.774 3.075 0.734", "In 1.771 -3.080 -1.432", "In 3.553 0.007 -1.432", "In -1.774 -3.080 -1.432", "In 1.781 3.077 -1.432", "In -1.783 3.077 -1.432", "In -3.556 0.007 -1.432"]}, "run_times": ["r²SCAN relaxation of the perfect crystal, in the DFT code (4 atoms): 14 s on 8 vCPUs (AMD EPYC).", "r²SCAN relaxation of a fault, with single points of it and of the perfect crystal, in the DFT code, 2 runs (18 to 34 atoms): 140 to 239 s each on 16 vCPUs (AMD EPYC, Intel Xeon).", "a search of a guest's sites and forms on the learned potential PET-MAD (216 atoms): 207 s on 16 vCPUs (AMD EPYC).", "r²SCAN runs of the wide cell without a guest, in the DFT code, 2 runs (216 atoms): 87 to 761 s each on 16 vCPUs (Intel Xeon).", "r²SCAN relaxation and single point of a guest at one site, in the DFT code, 27 runs (217 atoms): 339 to 1,820 s each on 16 vCPUs (AMD EPYC, Intel Xeon).", "HSE06 single points on r²SCAN's structures, in the DFT code (217 atoms): 1,896 s on 32 vCPUs (AMD EPYC).", "PBEsol search for the perfect crystal's volume, in the DFT code (4 atoms): 5 s on 8 vCPUs (AMD EPYC).", "PBEsol single points on r²SCAN's structures, in the DFT code, 2 runs (217 atoms): 340 to 685 s each on 16 vCPUs (Intel Xeon)."]}